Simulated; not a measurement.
{"series": "Ordered monolayers: R–SH → RS* + ½ H₂; bare Ni(111); 4.81 molecules per nm²", "what_changes": "the tail", "about": "These values are gathered from the members' own records, and the series may have further members that aren't given here. A pair of members is compared in the methods that have both. The methods disagree on it if two put it in opposite orders, each by more than any stated margin, and it's otherwise too close to tell if one is within that margin. Signs are counted likewise. A percentage is null where the mean size is within the margin. Agreement between methods doesn't show that they're right.", "quantities": [{"quantity": "the energy of the equation, per molecule, in eV", "methods_and_checks": ["Plane-wave PAW DFT in VASP 6.6.1, at 0 K with no vibrations. rev-vdW-DF2 relaxed the structures, and r²SCAN+rVV10, optB88-vdW and BEEF-vdW are single points on those. These calculations missed our marks against measured monolayers, as their changes of work function are off by 69 to 87%, mostly too negative, and their energies are unchecked. A second, harder search of 55 random layers found a packing over 0.1 eV lower for 3 of them, by up to 0.3 eV (16%). It moved their changes of work function, which depend strongly on the packing, by about 0.14 eV (12%) on average, and by up to 1.6 eV."], "members": [{"member": "R = ethyl", "rev-vdW-DF2": -1.75, "r²SCAN+rVV10": -1.93, "optB88-vdW": -1.74, "BEEF-vdW": -1.21}, {"member": "R = butyl", "rev-vdW-DF2": -1.94, "r²SCAN+rVV10": -2.06, "optB88-vdW": -2.02, "BEEF-vdW": -1.47}, {"member": "R = phenyl", "rev-vdW-DF2": -1.9, "r²SCAN+rVV10": -2.11, "optB88-vdW": -1.96, "BEEF-vdW": -1.32}, {"member": "R = octyl", "rev-vdW-DF2": -2.24, "r²SCAN+rVV10": -2.38, "optB88-vdW": -2.46, "BEEF-vdW": -1.64}, {"member": "R = 11-aminoundecyl", "rev-vdW-DF2": -2.58, "r²SCAN+rVV10": -2.77, "optB88-vdW": -2.93, "BEEF-vdW": -1.86}, {"member": "R = 11-hydroxyundecyl", "rev-vdW-DF2": -2.59, "r²SCAN+rVV10": -2.75, "optB88-vdW": -2.93, "BEEF-vdW": -1.9}, {"member": "R = undec-10-enyl", "rev-vdW-DF2": -2.45, "r²SCAN+rVV10": -2.62, "optB88-vdW": -2.75, "BEEF-vdW": -1.75}, {"member": "R = undecyl", "rev-vdW-DF2": -2.51, "r²SCAN+rVV10": -2.65, "optB88-vdW": -2.84, "BEEF-vdW": -1.85}, {"member": "R = 12,12,12-trifluorododecyl", "rev-vdW-DF2": -2.63, "r²SCAN+rVV10": -2.81, "optB88-vdW": -3.03, "BEEF-vdW": -1.95}, {"member": "R = biphenyl-4-yl", "rev-vdW-DF2": -2.25, "r²SCAN+rVV10": -2.53, "optB88-vdW": -2.45, "BEEF-vdW": -1.52}, {"member": "R = dodecyl", "rev-vdW-DF2": -2.59, "r²SCAN+rVV10": -2.72, "optB88-vdW": -2.96, "BEEF-vdW": -1.97}, {"member": "R = octadecyl", "rev-vdW-DF2": -3.1, "r²SCAN+rVV10": -3.26, "optB88-vdW": -3.67, "BEEF-vdW": -2.23}], "agreement": {"margin": 0.1, "all methods": {"on_each_member's_sign": {"agree": 12, "disagree": 0}, "on_each_pair's_order": {"agree": 50, "disagree": 1, "too_close_to_tell": 15}}, "r²SCAN+rVV10 against rev-vdW-DF2": {"on_each_member's_sign": {"agree": 12, "disagree": 0}, "on_each_pair's_order": {"agree": 52, "disagree": 0, "too_close_to_tell": 14}, "mean_difference": -0.172, "mean_absolute_difference_as_percent_of_the_mean_size": 7.2, "mean_absolute_difference_in_changes_between_members_as_percent_of_their_mean_size": 10.8}, "optB88-vdW against rev-vdW-DF2": {"on_each_member's_sign": {"agree": 12, "disagree": 0}, "on_each_pair's_order": {"agree": 54, "disagree": 0, "too_close_to_tell": 12}, "mean_difference": -0.268, "mean_absolute_difference_as_percent_of_the_mean_size": 11.3, "mean_absolute_difference_in_changes_between_members_as_percent_of_their_mean_size": 43.8}, "BEEF-vdW against rev-vdW-DF2": {"on_each_member's_sign": {"agree": 12, "disagree": 0}, "on_each_pair's_order": {"agree": 52, "disagree": 0, "too_close_to_tell": 14}, "mean_difference": 0.655, "mean_absolute_difference_as_percent_of_the_mean_size": 27.5, "mean_absolute_difference_in_changes_between_members_as_percent_of_their_mean_size": 27.2}}}, {"quantity": "the change of work function, in eV", "methods_and_checks": ["Plane-wave PAW DFT in VASP 6.6.1, at 0 K with no vibrations. rev-vdW-DF2 relaxed the structures, and r²SCAN+rVV10, optB88-vdW and BEEF-vdW are single points on those. These calculations missed our marks against measured monolayers, as their changes of work function are off by 69 to 87%, mostly too negative, and their energies are unchecked. A second, harder search of 55 random layers found a packing over 0.1 eV lower for 3 of them, by up to 0.3 eV (16%). It moved their changes of work function, which depend strongly on the packing, by about 0.14 eV (12%) on average, and by up to 1.6 eV."], "members": [{"member": "R = ethyl", "rev-vdW-DF2": -2.07, "r²SCAN+rVV10": -2.0, "optB88-vdW": -2.02, "BEEF-vdW": -1.87}, {"member": "R = butyl", "rev-vdW-DF2": -1.67, "r²SCAN+rVV10": -1.52, "optB88-vdW": -1.62, "BEEF-vdW": -1.47}, {"member": "R = phenyl", "rev-vdW-DF2": -1.94, "r²SCAN+rVV10": -1.8, "optB88-vdW": -1.88, "BEEF-vdW": -1.73}, {"member": "R = octyl", "rev-vdW-DF2": -2.04, "r²SCAN+rVV10": -1.89, "optB88-vdW": -1.99, "BEEF-vdW": -1.85}, {"member": "R = 11-aminoundecyl", "rev-vdW-DF2": -2.39, "r²SCAN+rVV10": -2.31, "optB88-vdW": -2.33, "BEEF-vdW": -2.19}, {"member": "R = 11-hydroxyundecyl", "rev-vdW-DF2": -2.65, "r²SCAN+rVV10": -2.54, "optB88-vdW": -2.59, "BEEF-vdW": -2.44}, {"member": "R = undec-10-enyl", "rev-vdW-DF2": -1.76, "r²SCAN+rVV10": -1.66, "optB88-vdW": -1.72, "BEEF-vdW": -1.58}, {"member": "R = undecyl", "rev-vdW-DF2": -1.8, "r²SCAN+rVV10": -1.67, "optB88-vdW": -1.75, "BEEF-vdW": -1.61}, {"member": "R = 12,12,12-trifluorododecyl", "rev-vdW-DF2": -0.2, "r²SCAN+rVV10": -0.04, "optB88-vdW": -0.16, "BEEF-vdW": 0.0}, {"member": "R = biphenyl-4-yl", "rev-vdW-DF2": -2.03, "r²SCAN+rVV10": -1.91, "optB88-vdW": -1.97, "BEEF-vdW": -1.83}, {"member": "R = dodecyl", "rev-vdW-DF2": -1.59, "r²SCAN+rVV10": -1.42, "optB88-vdW": -1.54, "BEEF-vdW": -1.39}, {"member": "R = octadecyl", "rev-vdW-DF2": -1.88, "r²SCAN+rVV10": -1.77, "optB88-vdW": -1.8, "BEEF-vdW": -1.69}], "agreement": {"margin": 0.3, "all methods": {"on_each_member's_sign": {"agree": 11, "disagree": 0, "too_close_to_tell": 1}, "on_each_pair's_order": {"agree": 36, "disagree": 0, "too_close_to_tell": 30}}, "r²SCAN+rVV10 against rev-vdW-DF2": {"on_each_member's_sign": {"agree": 11, "disagree": 0, "too_close_to_tell": 1}, "on_each_pair's_order": {"agree": 37, "disagree": 0, "too_close_to_tell": 29}, "mean_difference": 0.124, "mean_absolute_difference_as_percent_of_the_mean_size": 6.8, "mean_absolute_difference_in_changes_between_members_as_percent_of_their_mean_size": 6.3}, "optB88-vdW against rev-vdW-DF2": {"on_each_member's_sign": {"agree": 11, "disagree": 0, "too_close_to_tell": 1}, "on_each_pair's_order": {"agree": 36, "disagree": 0, "too_close_to_tell": 30}, "mean_difference": 0.0542, "mean_absolute_difference_as_percent_of_the_mean_size": 3.0, "mean_absolute_difference_in_changes_between_members_as_percent_of_their_mean_size": 2.0}, "BEEF-vdW against rev-vdW-DF2": {"on_each_member's_sign": {"agree": 11, "disagree": 0, "too_close_to_tell": 1}, "on_each_pair's_order": {"agree": 36, "disagree": 0, "too_close_to_tell": 30}, "mean_difference": 0.197, "mean_absolute_difference_as_percent_of_the_mean_size": 10.8, "mean_absolute_difference_in_changes_between_members_as_percent_of_their_mean_size": 1.6}}}]}